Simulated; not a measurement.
{"formula": "K2FeVS4", "space_group": "Fddd", "property": "magnetic ground state among collinear orders", "method": {"name": "r²SCAN+rVV10", "program": "dft", "known_error": "On insulators without a U in our tests, it told rightly whether a magnet has a net moment or is an antiferromagnet in 124 of 135, missed measured ordered moments by 0.4 μB on average, and gave an order to 9 of 22 that really have none. Its competing phases and elements may have used any of our builds. Put on one zero, their energies agreed within 0.13 meV per atom in nine of ten, but about one magnetic run in fifty ended in another state."}, "notes": ["The moments are spins alone, and a site's is that within a sphere whose radius is about 0.4 of its atom's shortest bond.", "r²SCAN's large moments can open a gap in a chalcogenide or pnictide of Fe, Co or Ni that is really a metal, as FeSe is, though a real gap may also be over twice as wide."], "caution": "Some of these results are doubtful; see the notes after them.", "structure": {"origin_choice": 2, "cell": {"a": 5.418, "b": 12.761, "c": 22.595}, "sites": [["K", "16g", 0.125, 0.125, 0.4471], ["Fe", "8a", 0.125, 0.125, 0.125], ["V", "8b", 0.125, 0.125, 0.625], ["S", "32h", 0.1141, 0.2756, 0.9297]], "relaxed_in": "r²SCAN+rVV10", "starting_structure": "a guess, made by putting other elements into a structure that a learned potential had relaxed, and scaling its cell"}, "values": {"magnetic_order": "antiferromagnetic", "kind_of_order_is_decided_in_this_method": true, "net_moment_μB_per_formula_unit": 0.0, "site_moments_μB": {"Fe": [2.98, -2.98], "V": [0.54, -0.54], "S": [0.07, -0.07]}, "list_of_orders": [{"order": "the ground state's order (spins opposed in none of the Fe–Fe pairs at 5.42 Å, half at 6.63 Å and all at 6.93 Å)", "energy_meV_per_magnetic_atom": -1.4}, {"order": "spins opposed in none of the Fe–Fe pairs at 5.42 Å, all at 6.63 Å and none at 6.93 Å", "energy_meV_per_magnetic_atom": -0.3}, {"order": "spins opposed in none of the Fe–Fe pairs at 5.42 Å, half at 6.63 Å and none at 6.93 Å", "energy_meV_per_magnetic_atom": -0.1}, {"order": "parallel spins on Fe with V opposed", "energy_meV_per_magnetic_atom": 0}, {"order": "spins opposed in all of the Fe–Fe pairs at 5.42 Å, 1/4 at 6.63 Å and half at 6.93 Å (no moment on V)", "energy_meV_per_magnetic_atom": 19.0}]}, "ground_state": {"method": "r²SCAN+rVV10", "program": "dft", "energy_above_hull_meV_per_atom": 0}, "notes_on_the_results": {"notes": ["By their coarse meshes of k-points, the list's energies can be several meV off.", "Spins are opposed in all of the Fe–V pairs at 2.71 Å. The spins form alternating (101) layers, 2.6 Å apart.", "This is the lowest state found from 12 collinear starts. The list's distances and energies, per Fe or V atom, are from rougher runs with fewer k-points, on the structure relaxed from parallel spins. With the full k-points, and relaxed only where that promised a gain, this state lies 1.4 meV per Fe or V atom below the state whose large Fe spins are parallel. Relaxing this order promised next to no gain, so its structure is the one to which the parallel start relaxed. The list leaves out further states, from +19.1 up."]}}